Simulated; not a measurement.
{"formula": "Sc5Zr3", "space_group": "Pmn2_1", "property": "Bader charges", "method": {"name": "r²SCAN, with Bader's analysis of the density", "program": "our DFT code", "known_error": "In our tests on over 100 crystals, our DFT code's and VASP's mean charges of an element differed by 0.01 e in the median, and by about 0.3 e at most, in perchlorates, where our DFT code's match a calculation with all the electrons."}, "notes": ["Sites are numbered by element in the order of the structure's list, and are given only where an element's atoms differ by 0.05 e or more.", "A Bader charge is not an oxidation state: in a salt it's usually smaller, and in an alloy it also counts how the atoms share the space.", "Our own script averages the atoms' charges, and gives any maximum of the density on a bond between two like atoms of a non-metal or metalloid to those atoms.", "Electrons between the atoms, as in an electride, count as an atom's unless the density has a maximum there."], "caution": "The crystal's structure or ground state is in some doubt; see the notes after the results.", "structure": {"cell": {"a": 10.286, "b": 6.629, "c": 5.673}, "sites": [["Sc", "2a", 0, 0.1223, 0], ["Sc", "2a", 0, 0.3699, 0.4888], ["Sc", "2a", 0, 0.6334, 0.9885], ["Sc", "4b", 0.2446, 0.6298, 0.3362], ["Zr", "2a", 0, 0.8825, 0.4989], ["Zr", "4b", 0.2506, 0.1165, 0.326]], "relaxed_in": "r²SCAN", "starting_structure": "a guess, made by putting other elements into another crystal's structure, and relaxing or resizing it with learned potentials"}, "values": {"mean_charges_e": {"Sc": 0.9, "Zr": -1.44}, "charges_of_unlike_sites_e": {"Sc1": 0.95, "Sc2": 0.84, "Sc3": 0.85, "Sc4": 0.94, "Zr1": -1.4, "Zr2": -1.47}, "mean_basin_volumes_Å3": {"Sc": 16.8, "Zr": 35.9}, "electrons_outside_the_atoms_per_formula_unit": 0.18}, "ground_state": {"method": "r²SCAN", "program": "our DFT code", "energy_above_hull_meV_per_atom": 18, "magnetic_order": "antiferromagnetic", "kind_of_order_is_decided_in_this_method": false}, "notes_on_the_results": {"notes": ["The density has maxima away from the nuclei, whose 0.18 electrons per formula unit belong to no atom.", "The remaining notes are on the crystal's structure and ground state.", "The magnetic order is undecided, since the lowest states are too close to rank with confidence. DFT often gives a metal weak moments that the real one lacks, so this one's may not be real."]}, "run_times": {"this_property": ["Our DFT code, r²SCAN single point with Bader charges (32 atoms, 120 k-points, spin-polarised): 14 min on 16 vCPUs (AMD EPYC)."]}}